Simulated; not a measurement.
{"series": "On the (110) face of a rutile dioxide, SiF₄ converts the oxide: a metal atom leaves with F ligands, and the rest of the reagent stays", "what_changes": "the compound", "about": "These values are gathered from the members' own records, and the series may have further members that aren't given here. A pair of members is compared in the methods that have both. The methods disagree on it if two put it in opposite orders, each by more than any stated margin, and it's otherwise too close to tell if one is within that margin. Signs are counted likewise. A percentage is null where the mean size is within the margin. Agreement between methods doesn't show that they're right.", "quantities": [{"quantity": "the energy of the conversion, in eV", "methods_and_checks": ["A model of a step in thermal atomic layer etching. Materials and reagents are varied systematically, so this pair needn't be a known or workable etch. Each value is the energy of its equation's right side less the left, so a large positive one is a very unfavourable step. What isn't in square brackets is a gas. Each gas is the one written molecule, though some would condense or form dimers, as those of Al and Ga do strongly. A conversion counts from the free reagent and the bare surface, so it includes the binding of all that stays. The merely adsorbed reagent may lie far lower, so a negative value doesn't show that the oxide is etched. Plane-wave PAW DFT, with no zero-point terms. Learned potentials proposed the structures, r²SCAN+rVV10 converged them, and any other method is a single point on those. RPBE has no dispersion term, so can put a state that dispersion binds, as it does a large adsorbed molecule, far too high. This sort of step hasn't been checked against measurements on surfaces. With two or more ligands on the atom, one search alone can miss a far lower form. "], "members": [{"member": "SnO₂", "note": "[surface] + SiF₄ → [converted surface] + SnF₄. Its own record lists a doubt.", "r²SCAN+rVV10": 3.26, "HSE06-D3(BJ)": 3.34, "rev-vdW-DF2": 2.59, "RPBE": 2.13, "ωB97M-V": 3.29}, {"member": "TiO₂", "note": "[surface] + SiF₄ → [converted surface] + TiF₄. Its own record lists a doubt.", "r²SCAN+rVV10": 1.15, "HSE06-D3(BJ)": 1.29, "rev-vdW-DF2": 0.79, "RPBE": 0.49, "ωB97M-V": 1.12}], "agreement": {"margin": 0.03, "all methods but RPBE": {"on_each_member's_sign": {"agree": 2, "disagree": 0}, "on_each_pair's_order": {"agree": 1, "disagree": 0}}, "all methods": {"on_each_member's_sign": {"agree": 2, "disagree": 0}, "on_each_pair's_order": {"agree": 1, "disagree": 0}}, "HSE06-D3(BJ) against r²SCAN+rVV10": {"on_each_member's_sign": {"agree": 2, "disagree": 0}, "on_each_pair's_order": {"agree": 1, "disagree": 0}, "mean_difference": 0.11, "mean_absolute_difference_as_percent_of_the_mean_size": 5.0, "mean_absolute_difference_in_changes_between_members_as_percent_of_their_mean_size": 2.8}, "rev-vdW-DF2 against r²SCAN+rVV10": {"on_each_member's_sign": {"agree": 2, "disagree": 0}, "on_each_pair's_order": {"agree": 1, "disagree": 0}, "mean_difference": -0.515, "mean_absolute_difference_as_percent_of_the_mean_size": 23.4, "mean_absolute_difference_in_changes_between_members_as_percent_of_their_mean_size": 14.7}, "ωB97M-V against r²SCAN+rVV10": {"on_each_member's_sign": {"agree": 2, "disagree": 0}, "on_each_pair's_order": {"agree": 1, "disagree": 0}, "mean_difference": 0.0, "mean_absolute_difference_as_percent_of_the_mean_size": 1.4, "mean_absolute_difference_in_changes_between_members_as_percent_of_their_mean_size": 2.8}, "RPBE against r²SCAN+rVV10": {"on_each_member's_sign": {"agree": 2, "disagree": 0}, "on_each_pair's_order": {"agree": 1, "disagree": 0}, "mean_difference": -0.895, "mean_absolute_difference_as_percent_of_the_mean_size": 40.6, "mean_absolute_difference_in_changes_between_members_as_percent_of_their_mean_size": 22.3}}}]}